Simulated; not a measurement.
{"reaction": "PtH(MeCp)(CH3)2 + H2 → PtH2(MeCp)(CH3) + CH4", "what": "Hydrogenolysis in the gas: one H of H2 takes the place of CH3 on Pt, and that leaves with the other.", "abbreviations": {"MeCp": "methylcyclopentadienyl, C6H7"}, "about": "One reaction of two uncharged molecules in the gas. The first is a precursor for atomic layer or chemical vapour deposition, a fragment of one or the product of its earlier exchanges, and the other a co-reactant, etchant, by-product or radical that it may meet. Such reactions run where doses overlap, and are only analogues of those on a surface. The reaction was listed by rule, so the same pair may react faster in another way, and its molecules may never have been made. Each is taken as a monomer, though some, such as BH3 and many of Al's, dimerise. Formulas show which atoms are joined, and no multiple bonds.", "method": {"program": "PySCF 2.15.1, in Gaussian basis sets with density fitting. Elements beyond Kr have scalar-relativistic core potentials, and lighter ones no relativity.", "search": "The learned potential OrbMol-v2 searched each molecule's shapes, conformers and spins. It sought the path from random guesses with the bonds half made, and by drawing the free molecules together, and followed each saddle down on both sides. Isomers of one complex are taken to interconvert freely.", "structures": "The lowest few forms of each molecule and the lowest path's saddles were relaxed in ωB97X-D3(BJ), in def2-TZVP with def2-SVP on C and H. So were that path's intermediates, and the reactants' complex and the deepest one where the potential binds them by over 34 kJ/mol, in one whole spin. That functional also gave the harmonic vibrations (by finite differences), the dipoles, the Mayer bond orders and the Hirshfeld charges, whose free atoms are spherical, spin-restricted Hartree–Fock ones.", "energies": "Single points on those structures in def2-TZVPD, with no counterpoise correction. ωB97M-V is the main method, and each molecule has the spin that is lowest in it. Open shells are unrestricted, and so is a singlet saddle, pair's complex or molecule with a partly filled d shell, where ωB97X-D3(BJ) finds that lower. Those states were tested for stability only in that functional, from which the others start. The d⁰ molecules of Cr, Ru and Os were tested too, unless a doubt says otherwise, but are taken as open shells only where all four functionals prefer that by 8 kJ/mol or more, since exact exchange favours it. Other singlet molecules are restricted and untested. r²SCAN has no exact exchange, and usually puts barriers too low. Spin–orbit coupling is left out, but for the levels of free O, OH and halogen atoms, which are from separate first-order PBE0 runs in our DFT code.", "thermal_terms": "Ideal gases at 1 bar, of rigid rotors with unscaled harmonic vibrations, each in one conformer. The entropy of modes under about 100 cm⁻¹ is damped by Grimme's formula. All the methods share these terms.", "rates": "Transition-state theory from the free reactants over each saddle, with Eckart's tunnelling. That is in series with their meeting, as hard spheres 5 Å across, and with the products' parting, by detailed balance with such a meeting (or for a single product, with its falling apart at kT/h). They're forward rates, in the limit of high pressure, with any complex in a steady state. An error of 10 kJ/mol changes one eightfold at 300 °C. The shared entropies' error can be tenfold too, and isn't in the spread."}, "known_errors": ["Against measurements on small molecules, ωB97M-V missed three of our five marks. Its reaction enthalpies are off by 7 kJ/mol on average (8%) in 27 cases with no transition metal, which passed, and by 20 (24%) in 14 with one, which missed. Its 16 rates of abstraction are off threefold on average, which passed. Its 12 other rates are off twentyfold, and their changes between like cases by 106%, which missed. The worst are its only two of transition metals: Ti(NMe2)4 with NH3 is ten million times too slow, for no known reason, and Fe(CO)4 with H2, which changes spin, 20,000 times too fast. Its 20 activation energies are off by 7 kJ/mol (42%), which missed. In that order CCSD(T), which lacks that Ti case, is off by 6%, 16%, elevenfold, eightfold and 21%. Four more cases have no calculated rate. Nearly all the rates are of silanes and germanes, and none is of Mo, W, Ru, Rh or Ir, nor of an exchange between centres, a silylation, an addition to an oxo or a transfer of O.", "In 47 random cases with a rate, most of them small, a separate search from other random starts gave one over ten times higher in 1 (2%), by 300,000 times, and over ten times lower in 2.", "DFT refines only the potential's lowest saddle for a stage, unless that fails. "], "molecules": {"PtH(MeCp)(CH3)2": {"spin": "singlet", "reacting_bonds": ["Pt–C 2.06 Å, order 0.92"], "charges_e": ["Pt +0.41"], "dipole_D": 1.85, "symmetry_number": 1}, "H2": {"spin": "singlet", "reacting_bonds": ["H–H 0.76 Å, order 1.00"], "dipole_D": 0.0, "symmetry_number": 2}, "PtH2(MeCp)(CH3)": {"spin": "singlet", "reacting_bonds": ["Pt–H 1.55 Å, order 0.87"], "charges_e": ["Pt +0.34"], "dipole_D": 2.11, "symmetry_number": 1}, "CH4": {"spin": "singlet", "reacting_bonds": ["H–C 1.10 Å, order 1.00"], "dipole_D": 0.0, "symmetry_number": 12}}, "reaction_enthalpy_at_298_K_kJ_mol": {"ωB97M-V": -80.1, "PW6B95-D3(BJ)": -78.6, "PBE0-D3(BJ)": -79.8, "r²SCAN-D4": -76.2, "range": "3.9 kJ/mol, 5% of their mean size", "signs": "agree"}, "of_which_zero_point_kJ_mol": 15.6, "reaction_entropy_at_298_K_J_mol_K": 13.9, "ωB97M-V_reaction_free_energy_at_1_bar_kJ_mol": {"100 °C": -85.5, "200 °C": -86.7, "300 °C": -87.5, "400 °C": -88.2}, "paths": [{"whole_spin": "singlet", "tries": 192, "path": "The lowest found. A lower one may exist.", "stages": [{"saddle_between": "the reactants' complex and the products' complex, by descents on the potential, whose saddle is like this one", "imaginary_mode_cm-1": "944i", "enthalpy_over_the_free_reactants_at_298_K_kJ_mol": {"ωB97M-V": 186.2, "PW6B95-D3(BJ)": 187.2, "PBE0-D3(BJ)": 164.7, "r²SCAN-D4": 159.2, "range": "28.0 kJ/mol, 16% of their mean size", "signs": "agree"}, "of_which_zero_point_kJ_mol": 6.7, "entropy_at_298_K_J_mol_K": -118.2, "parting": ["Pt–C 2.24 Å, order 0.60", "H–H 1.03 Å, order 0.38"], "forming": ["Pt–H 1.69 Å, order 0.49", "H–C 1.69 Å, order 0.25"], "other_bonds_between_the_two": ["Pt–H 1.67 Å, order 0.36"], "charge_on_the_first_reactants_atoms_e": -0.05, "structure_Å": "Pt 0.00 0.00 0.00; C -0.34 1.60 1.31; H 0.22 2.50 1.04; H -1.41 1.87 1.37; H -0.02 1.29 2.32; C 0.50 -1.63 -1.44; H -0.42 -1.83 -2.01; H 1.32 -1.54 -2.18; H 0.73 -2.49 -0.80; C 1.08 -3.79 2.22; H 1.71 -4.16 1.39; H 0.65 -4.68 2.71; H 1.72 -3.27 2.94; C -0.01 -2.90 1.71; C -0.21 -1.57 2.02; H 0.35 -1.00 2.77; C -1.35 -1.06 1.22; H -2.07 -0.37 1.69; C -1.86 -2.25 0.52; H -2.72 -2.23 -0.16; C -1.06 -3.32 0.79; H -1.14 -4.32 0.35; H -0.92 0.83 -0.87; H 1.11 -0.07 -1.24; H 1.23 0.85 -0.79"}]}], "rates": {"°C": [100, 200, 300, 400], "log10_rate_constant_cm3_per_molecule_and_s": {"ωB97M-V": [-38.4, -32.8, -29.2, -26.6], "PW6B95-D3(BJ)": [-38.5, -32.9, -29.2, -26.6], "PBE0-D3(BJ)": [-35.4, -30.4, -27.2, -24.9], "r²SCAN-D4": [-34.6, -29.8, -26.7, -24.5], "range": [3.9, 3.1, 2.5, 2.1]}, "ωB97M-V_log10_chance_per_collision": [-29.6, -24.1, -20.4, -17.9], "ωB97M-V_limited_at_300_°C_by": "a saddle", "ωB97M-V_tunnelling_factor_at_the_highest_saddle": [1.9, 1.4, 1.3, 1.2]}, "doubts": ["Some of these results are doubtful; see the notes after them."], "notes_on_the_results": {"doubts": ["On the potential the singlet saddle's descent towards the reactants stops in a strained form, about 172 kJ/mol over them. The way between the two wasn't sought, so the barrier may be higher."]}, "run_times": ["search over shapes, conformers and spins, with the learned potential OrbMol-v2, 4 runs (2 to 23 atoms): 9 to 124 s each on 4 vCPUs (Intel Xeon).", "ωB97X-D3(BJ) relaxations and vibrations, and single points in four functionals, in PySCF, 2 runs (20 to 23 atoms): 1,893 to 2,024 s each on 8 vCPUs (AMD EPYC, Intel Xeon).", "ωB97X-D3(BJ) relaxations and vibrations, and single points in four functionals, in PySCF, 2 runs (2 to 5 atoms): 8 to 15 s each on 4 vCPUs (AMD EPYC).", "search for a reaction's path, with the learned potential OrbMol-v2, 2 runs (25 atoms): 1,252 to 1,889 s each on 16 vCPUs (AMD EPYC).", "ωB97X-D3(BJ) saddle search and vibrations, and single points in four functionals, in PySCF (25 atoms): 2,665 s on 8 vCPUs (Intel Xeon)."]}